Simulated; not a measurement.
{"formula": "KHfS2F", "space_group": "P2_1/m", "property": "band gap", "method": {"name": "HSE06, without phonons or spin–orbit coupling, but for the values that name the coupling", "program": "dft", "known_error": "In our tests on 150 semiconductors to which it gave 1 to 4 eV, HSE06 missed the measured gap by 0.3 eV on average, and was up to about 1 eV too narrow in ionic ones."}, "notes": ["The change that spin–orbit coupling makes to the gap is from HSE06 made self-consistent with it."], "values": {"band_gap_eV": 2.75, "gap_type": "direct", "valence_top_at": "Γ", "conduction_bottom_at": "Γ", "least_direct_gap_eV": 2.75, "band_gap_with_spin_orbit_eV": 2.73, "least_direct_gap_with_spin_orbit_eV": 2.73}, "structure": {"cell": {"a": 7.565, "b": 3.702, "c": 8.61, "beta": 107.87}, "sites": [["K", "2e", 0.203, 0.25, 0.3039], ["Hf", "2e", 0.3259, 0.25, 0.8231], ["S", "2e", 0.657, 0.25, 0.3662], ["S", "2e", 0.6822, 0.25, 0.9657], ["F", "2e", 0.0506, 0.25, 0.7591]], "relaxed_in": "r²SCAN", "starting_structure": "a guess, made by putting other elements into another crystal's structure, and relaxing or resizing it with learned potentials"}, "ground_state": {"method": "r²SCAN", "program": "dft", "energy_above_hull_meV_per_atom": 0, "band_gap_eV": 2.19, "band_gap_with_spin_orbit_eV": 2.19, "magnetic_order": "none"}, "run_times": {"this_property": ["HSE06 single point with band energies (10 atoms, 48 k-points, bands at 3 k-points): 26 s on 16 vCPUs (Intel Xeon).", "HSE06 single point (10 atoms, 18 k-points): 9 s on 16 vCPUs (Intel Xeon).", "HSE06+SOC single point (10 atoms, 18 k-points): 74 s on 16 vCPUs (Intel Xeon).", "Together these used 29 vCPU-minutes."]}}